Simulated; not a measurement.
{"reaction": "CuCl + BH3 → CuH + BH2Cl", "what": "Exchange of ligands in the gas: Cl on Cu changes places with H on the B of BH3.", "about": "One reaction of two uncharged molecules in the gas. The first is a precursor for atomic layer or chemical vapour deposition, a fragment of one or the product of its earlier exchanges, and the other a co-reactant, etchant, by-product or radical that it may meet. Such reactions run where doses overlap, and are only analogues of those on a surface. The reaction was listed by rule, so the same pair may react faster in another way, and its molecules may never have been made. Each is taken as a monomer, though some, such as BH3 and many of Al's, dimerise. Formulas show which atoms are joined, and no multiple bonds.", "method": {"program": "PySCF 2.15.1, in Gaussian basis sets with density fitting. Elements beyond Kr have scalar-relativistic core potentials, and lighter ones no relativity.", "search": "The learned potential OrbMol-v2 searched each molecule's shapes, conformers and spins. It sought the path from random guesses with the bonds half made, and by drawing the free molecules together, and followed each saddle down on both sides. Isomers of one complex are taken to interconvert freely.", "structures": "The lowest few forms of each molecule and the lowest path's saddles were relaxed in ωB97X-D3(BJ), in def2-TZVP with def2-SVP on C and H. So were that path's intermediates, and the reactants' complex and the deepest one where the potential binds them by over 34 kJ/mol, in one whole spin. That functional also gave the harmonic vibrations (by finite differences), the dipoles, the Mayer bond orders and the Hirshfeld charges, whose free atoms are spherical, spin-restricted Hartree–Fock ones.", "energies": "Single points on those structures in def2-TZVPD, with no counterpoise correction. ωB97M-V is the main method, and each molecule has the spin that is lowest in it. Open shells are unrestricted, and so is a singlet saddle, pair's complex or molecule with a partly filled d shell, where ωB97X-D3(BJ) finds that lower. Those states were tested for stability only in that functional, from which the others start. The d⁰ molecules of Cr, Ru and Os were tested too, unless a doubt says otherwise, but are taken as open shells only where all four functionals prefer that by 8 kJ/mol or more, since exact exchange favours it. Other singlet molecules are restricted and untested. r²SCAN has no exact exchange, and usually puts barriers too low. Spin–orbit coupling is left out, but for the levels of free O, OH and halogen atoms, which are from separate first-order PBE0 runs in our DFT code.", "CCSD(T)": "On restricted Hartree–Fock orbitals with a frozen core, in def2-TZVPP, plus MP2's change on going to def2-QZVPP. It isn't extrapolated to a complete basis. Transition metals' outer s and p shells, and the d shells of Ga to Br and In to I, are correlated in these valence bases with no counterpoise correction, which overbinds their saddles and complexes (by up to 26 kJ/mol, or 39%, in a few tests in MP2).", "thermal_terms": "Ideal gases at 1 bar, of rigid rotors with unscaled harmonic vibrations, each in one conformer. The entropy of modes under about 100 cm⁻¹ is damped by Grimme's formula. All the methods share these terms.", "rates": "Transition-state theory from the free reactants over each saddle, with Eckart's tunnelling. That is in series with their meeting, as hard spheres 5 Å across, and with the products' parting, by detailed balance with such a meeting (or for a single product, with its falling apart at kT/h). They're forward rates, in the limit of high pressure, with any complex in a steady state. An error of 10 kJ/mol changes one eightfold at 300 °C. The shared entropies' error can be tenfold too, and isn't in the spread."}, "known_errors": ["Against measurements on small molecules, ωB97M-V missed three of our five marks. Its reaction enthalpies are off by 7 kJ/mol on average (8%) in 27 cases with no transition metal, which passed, and by 20 (24%) in 14 with one, which missed. Its 16 rates of abstraction are off threefold on average, which passed. Its 12 other rates are off twentyfold, and their changes between like cases by 106%, which missed. The worst are its only two of transition metals: Ti(NMe2)4 with NH3 is ten million times too slow, for no known reason, and Fe(CO)4 with H2, which changes spin, 20,000 times too fast. Its 20 activation energies are off by 7 kJ/mol (42%), which missed. In that order CCSD(T), which lacks that Ti case, is off by 6%, 16%, elevenfold, eightfold and 21%. Four more cases have no calculated rate. Nearly all the rates are of silanes and germanes, and none is of Mo, W, Ru, Rh or Ir, nor of an exchange between centres, a silylation, an addition to an oxo or a transfer of O.", "In 47 random cases with a rate, most of them small, a separate search from other random starts gave one over ten times higher in 1 (2%), by 300,000 times, and over ten times lower in 2.", "DFT refines only the potential's lowest saddle for a stage, unless that fails. "], "molecules": {"CuCl": {"spin": "singlet", "reacting_bonds": ["Cu–Cl 2.08 Å, order 0.94"], "charges_e": ["Cu +0.42"], "dipole_D": 5.57, "symmetry_number": 1}, "BH3": {"spin": "singlet", "reacting_bonds": ["B–H 1.20 Å, order 0.98"], "charges_e": ["B +0.18"], "dipole_D": 0.0, "symmetry_number": 6}, "CuH": {"spin": "singlet", "reacting_bonds": ["Cu–H 1.49 Å, order 1.02"], "charges_e": ["Cu +0.20"], "dipole_D": 3.02, "symmetry_number": 1}, "BH2Cl": {"spin": "singlet", "reacting_bonds": ["B–Cl 1.74 Å, order 1.32"], "charges_e": ["B +0.17"], "dipole_D": 0.64, "symmetry_number": 2}}, "reaction_enthalpy_at_298_K_kJ_mol": {"ωB97M-V": 21.5, "PW6B95-D3(BJ)": 17.4, "PBE0-D3(BJ)": 15.2, "r²SCAN-D4": 8.2, "CCSD(T)": 21.4, "range": "13.3 kJ/mol, 79% of their mean size", "signs": "agree"}, "of_which_zero_point_kJ_mol": -4.4, "reaction_entropy_at_298_K_J_mol_K": 5.0, "ωB97M-V_reaction_free_energy_at_1_bar_kJ_mol": {"100 °C": 19.6, "200 °C": 19.1, "300 °C": 18.6, "400 °C": 18.1}, "paths": [{"whole_spin": "singlet", "tries": 64, "path": "The lowest found. A lower one may exist.", "stages": [{"no_barrier": "On the potential the free reactants can fall together into an intermediate with both the old and the new bonds with no barrier. ωB97X-D3(BJ) single points at 24 places on that approach, from +0 to -113 kJ/mol over those molecules in their lowest spins, show none over 4 kJ/mol, though one between two of them wouldn't show, and that functional and basis tend to bind more than ωB97M-V does."}, {"no_barrier": "On the potential the free products can fall together into an intermediate with both the old and the new bonds with no barrier. ωB97X-D3(BJ) single points at 22 places on that approach, from +1 to -149 kJ/mol over those molecules in their lowest spins, show none over 4 kJ/mol, though one between two of them wouldn't show, and that functional and basis tend to bind more than ωB97M-V does."}], "lowest_complexes_found": [{"what": "an intermediate with both the old and the new bonds", "enthalpy_over_the_free_reactants_at_298_K_kJ_mol": {"ωB97M-V": -97.4, "PW6B95-D3(BJ)": -103.8, "PBE0-D3(BJ)": -110.2, "r²SCAN-D4": -112.7, "range": "15.3 kJ/mol, 14% of their mean size", "signs": "agree"}, "entropy_at_298_K_J_mol_K": -123.2, "parting": ["Cu–Cl 2.22 Å, order 0.55", "B–H 1.32 Å, order 0.61"], "forming": ["Cu–H 1.67 Å, order 0.38", "B–Cl 2.04 Å, order 0.69"], "other_bonds_between_the_two": ["Cu–B 2.23 Å, order 0.28"], "charge_on_the_first_reactants_atoms_e": 0.31}, {"what": "the reactants' complex", "enthalpy_over_the_free_reactants_at_298_K_kJ_mol": {"ωB97M-V": -99.1, "PW6B95-D3(BJ)": -102.9, "PBE0-D3(BJ)": -112.5, "r²SCAN-D4": -145.3, "range": "46.2 kJ/mol, 40% of their mean size", "signs": "agree"}, "entropy_at_298_K_J_mol_K": -122.3, "parting": ["Cu–Cl 2.10 Å, order 1.03", "B–H 1.22 Å, order 0.79"], "forming": ["Cu–H 1.82 Å, order 0.21", "B–Cl 4.14 Å, order 0.05"], "other_bonds_between_the_two": ["Cu–B 2.04 Å, order 0.55", "Cu–H 1.82 Å, order 0.21"], "charge_on_the_first_reactants_atoms_e": -0.06}]}], "rates": {"no_saddle": "The methods enter only by the reaction's free energy, so their agreement says nothing of the rate's error.", "°C": [100, 200, 300, 400], "log10_rate_constant_cm3_per_molecule_and_s": {"ωB97M-V": [-12.1, -11.4, -11.0, -10.7], "PW6B95-D3(BJ)": [-11.6, -11.0, -10.6, -10.4], "PBE0-D3(BJ)": [-11.2, -10.8, -10.4, -10.2], "r²SCAN-D4": [-10.3, -10.0, -9.9, -9.7], "CCSD(T)": [-12.1, -11.4, -11.0, -10.7], "range": [1.8, 1.4, 1.1, 1.0]}, "ωB97M-V_log10_chance_per_collision": [-2.9, -2.3, -1.9, -1.6], "ωB97M-V_limited_at_300_°C_by": "the products' parting, so this is only a ceiling, and the need to line up can make the real rate far lower"}, "run_times": ["search over shapes, conformers and spins, with the learned potential OrbMol-v2, 4 runs (2 to 4 atoms): 8 to 13 s each on 4 vCPUs (AMD EPYC).", "ωB97X-D3(BJ) relaxations and vibrations, and single points in four functionals, in PySCF, 2 runs (2 atoms): 14 to 22 s each on 16 vCPUs (AMD EPYC).", "ωB97X-D3(BJ) relaxations and vibrations, and single points in four functionals, in PySCF, 2 runs (4 atoms): 14 to 18 s each on 4 vCPUs (AMD EPYC).", "search for a reaction's path, with the learned potential OrbMol-v2 (6 atoms): 87 s on 16 vCPUs (AMD EPYC).", "ωB97X-D3(BJ) single points along a path, in PySCF, 2 runs (6 atoms): 183 to 205 s each on 4 vCPUs (AMD EPYC).", "ωB97X-D3(BJ) relaxation of a complex, its vibrations, and single points in four functionals, in PySCF, 2 runs (6 atoms): 165 to 337 s each on 4 vCPUs (AMD EPYC).", "CCSD(T) in a triple-zeta basis, and MP2 in that and a quadruple-zeta one, in PySCF, 4 runs (2 to 4 atoms): 5 to 59 s each on 4 vCPUs (AMD EPYC)."]}